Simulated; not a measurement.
{"material": "Fm-3m PaAs(100) on C2/m As₂Te₃(100)", "family": "metals on semiconductors and insulators", "design": {"substrate": "As2Te3", "film": "PaAs", "fit": 1}, "method": "One abrupt interface between two stoichiometric slabs in vacuum, at 0 K, with the film strained to the substrate. Indices are on the axes of each space group's standard setting. Each crystal was relaxed beforehand in r²SCAN+rVV10 in VASP. The learned potential PET-MAD ranked its faces and endings, and with D3 chose the arrangement, and but for magnetic metals and some other magnets set the film's thinning and inner displacements and each slab's far face, which DFT holds as they are. r²SCAN+rVV10 in our DFT code (PAW, 480 eV, dipole correction) relaxed up to 6 Å on each side of the interface, and the same atoms of each slab alone, for up to three pairs of endings. The values are those of the pair with the highest work of separation less the cost of its two cuts, which is the potential's less what the bare slabs gain in DFT. Band edges are those of the unstrained bulk crystals in HSE06, plus any spin–orbit shift from r²SCAN in VASP, lined up by the atoms' potentials in each slab's middle, and followed to the interface along any field there.", "check_against_measurements": {"summary": "The barriers were compared with published measurements on 249 pairs, whatever face was measured and with a pair's two barriers related by its measured gap, and were 0.45 eV off for electrons and 0.53 for holes (root mean square), with the largest misses on wide gaps. Their differences between two substrates under one metal beat predicting none, though for electrons only narrowly without the gaps of over 5 eV, but those between two metals on one substrate didn't: they were 0.44 eV off against 0.38, though 70% of those measured at 0.2 eV or more had the right sign. The works were compared with those of 62 pairs, mostly from liquid drops on ceramics or glass and then raised by 28% (the median by which the solid metals' calculated surface energies exceed their liquids' measured surface tensions), and were 0.76 J/m² too high on average, most of all on nitrides, SiC and diamond, and their differences were worse than predicting none (1.04 against 0.54 J/m²). The dipole is unchecked. Where two metals' barriers were calculated to differ by 0.65 eV or more, the measured difference was typically a third of that, so a ranking of metals is the calculation's, and may not hold in real contacts. The 25 electron barriers that were calculated at 0.6 eV or less, with 1.5 eV or more for holes, were 0.5 eV too low on average. About a fifth of the library was added after this comparison: most of its magnets, ordered alloys and semimetals, every crystal of over 24 atoms, and those with Pr, Nd or a noble gas. Eleven electron barriers with those metals, seven of them Cr's, were then 0.77 eV off, or 0.43 without Cr on BN, which was 2.2 eV too low. Three more were stopped unfinished.", "properties": {"electron barrier": {"bar": "missed, with an error in a change of substrate of 0.63 eV, against a bar of 0.40 and 1.31 for predicting no change", "least_change_taken_as_resolved": "0.65 eV"}, "hole barrier": {"bar": "missed, with an error in a change of substrate of 0.80 eV, against a bar of 0.40 and 1.71 for predicting no change", "least_change_taken_as_resolved": "0.8 eV"}}, "failed": {"a barrier's change between two metals on one substrate": "an error of 0.44 eV, against a bar of 0.40 and 0.38 for predicting no change", "work of separation": "an error in a change of 1.04 J/m², against a bar of 0.45 and 0.54 for predicting no change"}}, "known_limit": "Against measurements of liquid metals on crystals with a gap, this method's works of separation did worse than predicting no change. They are those of ideal, clean faces, and can be many times the measured ones, above all on diamond, SiC and nitrides. Our DFT code often warns that a k-mesh, which is shifted off Γ, lacks the crystal's symmetry. For 107 bulk crystals with that warning, the HSE06 gaps were within 0.1 eV of VASP's. Its effect on the slabs is untested.", "warnings": ["Spin–orbit coupling may close or invert As₂Te₃'s gap, which these edges don't allow for, so they may be out by a few tenths of an eV.", "Nothing tests how far the two crystals would react in time, or whether this interface could be grown. Other faces, endings or oxygen contents can give very different values."], "caution": "Some of these results are doubtful; see the notes after them.", "substrate": {"formula": "As2Te3", "space_group": "C2/m", "lattice_lengths_A": [14.653, 4.022, 10.022], "face": "(100)", "cells_in_the_ending": 1, "outer_planes_before_relaxing": "Te, AsTe at 1.3 Å, AsTe at 2.6 Å", "on_the_relaxed_bare_face": "each element's outermost atom lies at a depth of 0.0 Å for Te and 1.2 Å for As", "hse06_gap_eV": 0.67, "r2scan_rvv10_gap_without_spin_orbit_coupling_eV": 0.57, "spin_orbit_coupling_included": true, "bare_ionisation_energy_eV": 4.88, "bare_electron_affinity_eV": 4.22}, "film": {"formula": "PaAs", "space_group": "Fm-3m", "lattice_lengths_A": [5.767, 5.767, 5.767], "face": "(100)", "cells_in_the_ending": 1, "outer_planes_before_relaxing": "PaAs, PaAs at 2.9 Å", "on_the_relaxed_bare_face": "each element's outermost atom lies at a depth of 0.0 Å for As and 0.4 Å for Pa", "note": "The lattice lengths are the unstrained crystal's, and the bare levels the strained film's.", "bare_work_function_eV": 3.33}, "fit": "5 cells of PaAs(100) on 2 of As₂Te₃(100), with [011] along [010], in 80.6 Å² and 120 atoms; the film is strained by −1.4% and −1.7% in the plane and +0.7% along its normal", "values": {"electron_barrier_eV": -0.1, "hole_barrier_eV": 0.76, "work_of_separation_J_per_m2": 0.58, "shortest_distance_across_A": 3.07, "interface_dipole_eV": -0.79}, "standard_errors": {"electron_barrier_eV": 0.2, "hole_barrier_eV": 0.2, "interface_dipole_eV": 0.2}, "definitions": {"electron_barrier_eV": "The substrate's conduction edge less the Fermi level.", "hole_barrier_eV": "The Fermi level less the substrate's valence edge.", "work_of_separation_J_per_m2": "The energy to part the interface into two relaxed slabs, with the film still strained.", "shortest_distance_across_A": "The shortest distance between an atom of the substrate and one of the film.", "interface_dipole_eV": "How far joining raises the film's levels against the substrate's, from where a common vacuum level puts them.", "standard_errors": "Rough allowances for tied endings, a field in a slab, charge in r²SCAN's bands or a semimetal's gap on the k-mesh. They aren't statistical, and leave out the method's own error."}, "search": ["the learned potential PET-MAD, with D3's dispersion, relaxed 32 placings, and has a work of separation of 0.66 J/m² for this one", "As₂Te₃ ends, before relaxing and in one cell of its face, in Te, AsTe at 1.3 Å, AsTe at 2.6 Å", "PaAs ends, before relaxing and in one cell of its face, in PaAs, PaAs at 2.9 Å"], "other_endings": [], "bonding": "shortest distance across 3.07 Å (Pa–Te, the film's atom first); contacts within 1.17 times their covalent radii and 0.7 Å of both atoms' shortest: Pa–Te 3.7 per nm² at 3.07–3.38 Å", "structure": {"cell_A": [[4.022, 0.0, 0.0], [0.0, 20.045, 0.0], [0.0, 0.0, 53.76]], "symbols": "Te As Te As Te Te As Te As Te Te As Te As Te Te As Te As Te Te As Te As Te Te As Te As Te Te As Te As Te Te As Te As Te Te As Te As Te Te As Te As Te Te As Te As Te Te As Te As Te Te As Te As Te Te As Te As Te Te As Te As Te Te As Te As Te Pa As Pa As Pa As Pa As Pa As Pa As Pa As Pa As Pa As Pa As Pa As Pa As Pa As Pa As Pa As Pa As Pa As Pa As Pa As Pa As", "substrate_atoms": 80, "positions_from_the_learned_potential_A": [[2.01, 5.13, 7.07], [4.02, 6.5, 8.26], [4.01, 1.83, 8.48], [2.0, 3.48, 9.6], [2.0, 8.78, 9.91], [4.02, 5.36, 10.63], [4.01, 0.61, 10.94], [2.0, 2.27, 12.06], [2.01, 7.55, 12.24], [0.0, 8.96, 13.44], [4.02, 4.61, 14.43], [2.01, 6.02, 15.64], [2.01, 1.3, 15.82], [4.02, 2.95, 16.93], [4.02, 8.18, 17.2], [2.01, 4.8, 17.98], [2.01, 0.01, 18.25], [4.02, 1.66, 19.36], [4.02, 6.96, 19.54], [2.01, 8.37, 20.75], [2.01, 4.02, 21.74], [0.0, 5.43, 22.94], [4.02, 0.71, 23.12], [2.01, 2.36, 24.23], [2.01, 7.59, 24.5], [4.02, 4.21, 25.29], [0.0, 9.44, 25.56], [2.01, 1.07, 26.67], [2.01, 6.37, 26.84], [0.0, 7.78, 28.05], [4.02, 3.43, 29.04], [2.01, 4.85, 30.2], [2.01, 0.2, 30.35], [4.01, 1.78, 31.54], [0.01, 7.09, 31.8], [2.01, 3.64, 32.58], [2.01, 8.94, 32.94], [0.0, 0.48, 34.02], [4.01, 5.53, 33.93], [2.0, 6.74, 35.37], [2.01, 15.15, 7.07], [4.02, 16.53, 8.26], [4.01, 11.85, 8.48], [2.0, 13.51, 9.6], [2.0, 18.8, 9.91], [4.02, 15.39, 10.63], [4.01, 10.63, 10.94], [2.0, 12.29, 12.06], [2.01, 17.58, 12.24], [0.0, 18.98, 13.44], [4.02, 14.64, 14.43], [2.01, 16.04, 15.64], [2.01, 11.32, 15.82], [4.02, 12.97, 16.93], [4.02, 18.2, 17.2], [2.01, 14.82, 17.98], [2.01, 10.03, 18.25], [4.02, 11.68, 19.36], [4.02, 16.98, 19.54], [2.01, 18.39, 20.75], [2.01, 14.05, 21.74], [0.0, 15.45, 22.94], [4.02, 10.73, 23.12], [2.01, 12.38, 24.23], [2.01, 17.61, 24.5], [4.02, 14.23, 25.29], [0.0, 19.46, 25.56], [2.01, 11.09, 26.67], [2.01, 16.39, 26.84], [0.0, 17.8, 28.05], [4.02, 13.45, 29.04], [2.01, 14.87, 30.19], [2.02, 10.13, 30.57], [4.02, 11.82, 31.65], [4.02, 17.07, 31.63], [2.01, 13.7, 32.6], [2.01, 18.93, 32.74], [0.01, 10.65, 34.14], [4.01, 15.67, 33.86], [2.01, 17.12, 35.04], [4.01, 18.82, 46.29], [1.99, 0.77, 46.69], [2.0, 0.79, 43.67], [4.01, 18.83, 43.54], [4.01, 18.83, 40.69], [2.0, 0.79, 40.77], [2.01, 0.79, 37.95], [4.02, 18.82, 37.71], [4.01, 14.81, 46.29], [1.99, 16.81, 46.69], [2.0, 16.83, 43.67], [4.01, 14.83, 43.54], [4.02, 14.82, 40.67], [2.0, 16.83, 40.84], [2.01, 16.78, 38.01], [4.02, 14.74, 37.65], [4.01, 10.8, 46.29], [1.99, 12.8, 46.69], [2.0, 12.82, 43.67], [4.01, 10.82, 43.54], [4.02, 10.81, 40.67], [2.0, 12.82, 40.8], [2.01, 12.76, 38.01], [4.02, 10.76, 37.66], [4.01, 6.79, 46.29], [1.99, 8.79, 46.69], [2.0, 8.81, 43.67], [4.01, 6.81, 43.54], [4.02, 6.8, 40.75], [2.0, 8.81, 40.76], [2.01, 8.77, 37.9], [4.02, 6.78, 37.94], [4.01, 2.78, 46.29], [1.99, 4.78, 46.69], [2.0, 4.8, 43.67], [4.01, 2.8, 43.54], [4.02, 2.79, 40.64], [2.0, 4.79, 40.78], [2.01, 4.8, 37.93], [4.02, 2.79, 37.57]], "relaxed_positions_A": [[2.01, 5.13, 7.07], [4.02, 6.5, 8.26], [4.01, 1.83, 8.48], [2.0, 3.48, 9.6], [2.0, 8.78, 9.91], [4.02, 5.36, 10.63], [4.01, 0.61, 10.94], [2.0, 2.27, 12.06], [2.01, 7.55, 12.24], [0.0, 8.96, 13.44], [4.02, 4.61, 14.43], [2.01, 6.02, 15.64], [2.01, 1.3, 15.82], [4.02, 2.95, 16.93], [4.02, 8.18, 17.2], [2.01, 4.8, 17.98], [2.01, 0.01, 18.25], [4.02, 1.66, 19.36], [4.02, 6.96, 19.54], [2.01, 8.37, 20.75], [2.01, 4.02, 21.74], [0.0, 5.43, 22.94], [4.02, 0.71, 23.12], [2.01, 2.36, 24.23], [2.01, 7.59, 24.5], [4.02, 4.21, 25.29], [0.0, 9.44, 25.56], [2.01, 1.07, 26.67], [2.01, 6.37, 26.84], [0.0, 7.78, 28.05], [4.02, 3.43, 29.04], [2.01, 4.86, 30.24], [2.01, 0.15, 30.26], [4.02, 1.79, 31.45], [0.0, 6.99, 31.7], [2.01, 3.54, 32.54], [2.01, 8.89, 32.81], [0.0, 0.47, 33.93], [4.02, 5.58, 33.9], [2.01, 6.72, 35.38], [2.01, 15.15, 7.07], [4.02, 16.53, 8.26], [4.01, 11.85, 8.48], [2.0, 13.51, 9.6], [2.0, 18.8, 9.91], [4.02, 15.39, 10.63], [4.01, 10.63, 10.94], [2.0, 12.29, 12.06], [2.01, 17.58, 12.24], [0.0, 18.98, 13.44], [4.02, 14.64, 14.43], [2.01, 16.04, 15.64], [2.01, 11.32, 15.82], [4.02, 12.97, 16.93], [4.02, 18.2, 17.2], [2.01, 14.82, 17.98], [2.01, 10.03, 18.25], [4.02, 11.68, 19.36], [4.02, 16.98, 19.54], [2.01, 18.39, 20.75], [2.01, 14.05, 21.74], [0.0, 15.45, 22.94], [4.02, 10.73, 23.12], [2.01, 12.38, 24.23], [2.01, 17.61, 24.5], [4.02, 14.23, 25.29], [0.0, 19.46, 25.56], [2.01, 11.09, 26.67], [2.01, 16.39, 26.84], [0.0, 17.8, 28.05], [4.02, 13.45, 29.04], [2.01, 14.88, 30.22], [2.01, 10.13, 30.46], [4.02, 11.82, 31.55], [4.02, 17.02, 31.65], [2.01, 13.63, 32.59], [2.01, 18.94, 32.65], [0.0, 10.5, 34.01], [4.02, 15.76, 33.94], [2.01, 17.24, 35.07], [4.02, 18.81, 46.37], [2.0, 0.77, 46.78], [2.01, 0.79, 43.75], [4.01, 18.83, 43.62], [4.02, 18.83, 40.75], [2.01, 0.79, 40.85], [2.01, 0.81, 38.01], [4.02, 18.84, 37.76], [4.02, 14.8, 46.37], [2.0, 16.8, 46.78], [2.01, 16.83, 43.75], [4.01, 14.82, 43.62], [4.02, 14.83, 40.74], [2.01, 16.83, 40.92], [2.01, 16.82, 38.11], [4.02, 14.81, 37.7], [4.02, 10.79, 46.37], [2.0, 12.79, 46.78], [2.01, 12.82, 43.75], [4.01, 10.81, 43.62], [4.02, 10.82, 40.74], [2.01, 12.82, 40.88], [2.01, 12.82, 38.07], [4.02, 10.84, 37.71], [4.02, 6.78, 46.37], [2.0, 8.78, 46.78], [2.01, 8.81, 43.75], [4.01, 6.8, 43.62], [4.02, 6.81, 40.81], [2.01, 8.81, 40.86], [2.01, 8.84, 38.01], [4.02, 6.84, 37.95], [4.02, 2.78, 46.37], [2.0, 4.77, 46.78], [2.01, 4.8, 43.75], [4.01, 2.8, 43.62], [4.02, 2.8, 40.71], [2.01, 4.8, 40.86], [2.01, 4.84, 38.0], [4.02, 2.82, 37.64]], "largest_force_eV_per_A": 0.064}, "notes_on_the_results": {"warnings": ["The Fermi level has reached r²SCAN's own conduction band, whose carriers hold it back, so the barriers are less sure. The edges are read just behind the relaxed atoms.", "A negative barrier's size isn't reliable, since the edges were corrected after the charge had settled, and the k-mesh misses the band's extremum. It means that there is little or no barrier, and that the other is about the gap."]}, "run_times": ["structure search with the learned potential PET-MAD and D3 (120 atoms): 136 s on 16 vCPUs (Intel Xeon).", "r²SCAN+rVV10 potentials and edges of a bulk crystal in our DFT code (10 atoms): 6 s on 16 vCPUs (AMD EPYC).", "HSE06 band edges of a bulk crystal in our DFT code (10 atoms): 19 s on 16 vCPUs (AMD EPYC).", "r²SCAN+rVV10 relaxation of a slab in our DFT code, 2 runs (40 to 120 atoms): 336 to 7,539 s each on 16 vCPUs (Intel Xeon).", "r²SCAN+rVV10 single point of a slab in our DFT code (120 atoms): 1,204 s on 60 vCPUs (Intel Xeon).", "r²SCAN+rVV10 relaxation of a slab in our DFT code (80 atoms): 143 s on 16 vCPUs (AMD EPYC).", "r²SCAN+rVV10 single point of a slab in our DFT code (80 atoms): 246 s on 16 vCPUs (Intel Xeon).", "r²SCAN+rVV10 single point of a slab in our DFT code (40 atoms): 261 s on 16 vCPUs (Intel Xeon)."]}